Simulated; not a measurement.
{"step": "CH3NC(CH3)NC* + O* → CH2NC(CH3)NC* + OH*", "face": "Rh(111)", "method": "r²SCAN+rVV10 single points in two plane-wave PAW programs, our DFT code and VASP 6.6.1 (at 600 eV, mostly on its GW or hard potentials, with real-space projectors and from a rough start in RPBE), on a saddle and the minima on its two sides, as rev-vdW-DF2 made them from a learned potential's path. They share the slab of 64 atoms, the k-mesh and the smearing. Both values are without spin, so that they can be compared. rev-vdW-DF2 found no moment at the saddle, though r²SCAN may have a lower, magnetic state. The minima needn't be the lowest states of the reactants and products, and a star marks what is adsorbed. This tests the programs, and says nothing of the functional's own error.", "bonded": {"before": "C to 3 Rh; N to 1 Rh; O to 3 Rh", "top": "C to 3 Rh; N to 1 Rh; C to 1 Rh; O to 2 Rh", "after": "C to 3 Rh; N to 1 Rh; C to 1 Rh; O to 3 Rh"}, "top_above_the_minimum_before_it_eV": {"our DFT code": 1.318, "VASP": 1.315, "difference": "0.003 eV, 0.2% of their mean size"}, "top_above_the_minimum_after_it_eV": {"our DFT code": 1.277, "VASP": 1.272, "difference": "0.005 eV, 0.4% of their mean size"}, "run_times": ["r²SCAN+rVV10 single point on a slab in our DFT code, with a search for lower electronic states, 3 runs (77 atoms): 157 to 265 s each on 16 vCPUs (AMD EPYC, Intel Xeon)."]}